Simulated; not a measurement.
{"material": "P6₃mc AlN(11-20) on P4₂/nmc HfO₂(100)", "family": "junctions of semiconductors and insulators", "design": {"substrate": "HfO2 P4_2/nmc", "film": "AlN", "fit": 1}, "method": "One abrupt interface between two stoichiometric slabs in vacuum, at 0 K, with the film strained to the substrate. Indices are on the axes of each space group's standard setting. Each crystal was relaxed beforehand in r²SCAN+rVV10 in VASP. The learned potential PET-MAD ranked its faces and endings, and with D3 chose the arrangement, and but for magnetic metals and some other magnets set the film's thinning and inner displacements and each slab's far face, which DFT holds as they are. r²SCAN+rVV10 in our DFT code (PAW, 480 eV, dipole correction) relaxed up to 6 Å on each side of the interface, and the same atoms of each slab alone, for up to three pairs of endings. The values are those of the pair with the highest work of separation less the cost of its two cuts, which is the potential's less what the bare slabs gain in DFT. Band edges are those of the unstrained bulk crystals in HSE06, plus any spin–orbit shift from r²SCAN in VASP, lined up by the atoms' potentials in each slab's middle, and followed to the interface along any field there.", "check_against_measurements": {"summary": "The valence offsets were compared with published measurements on 103 pairs, whatever face was measured, and the conduction offsets on 40, many of them derived from measured gaps. They were 0.91 and 0.93 eV off (root mean square). Half of the valence offsets were within 0.38 eV, but 19 missed by over 1 eV, and the worst by 3.9 eV. Sorted afterwards, those with a face that is said to be made neutral by a partly filled plane, or with a warning of a field, did no better than predicting no change, and those with a gap of over 6 eV were about 1.2 eV off. The work and the dipole are unchecked. About a fifth of the library was added after this comparison: most of its magnets, ordered alloys and semimetals, every crystal of over 24 atoms, and those with Pr, Nd or a noble gas.", "properties": {"valence offset": {"bar": "missed, with a mean error in a change of 0.92 eV, against a bar of 0.35 and 1.76 for predicting no change", "least_change_taken_as_resolved": "0.95 eV"}, "conduction offset": {"bar": "missed, with a mean error in a change of 0.70 eV, against a bar of 0.35 and 1.42 for predicting no change", "least_change_taken_as_resolved": "0.95 eV"}}}, "warnings": ["Nothing tests how far the two crystals would react in time, or whether this interface could be grown. Other faces, endings or oxygen contents can give very different values."], "substrate": {"formula": "HfO2", "space_group": "P4_2/nmc", "lattice_lengths_A": [3.564, 3.564, 5.152], "face": "(100)", "cells_in_the_ending": 1, "outer_planes_before_relaxing": "HfO₂, HfO₂ at 1.8 Å", "on_the_relaxed_bare_face": "each element's outermost atom lies at a depth of 0.0 Å for O and 0.3 Å for Hf", "hse06_gap_eV": 6.3, "r2scan_rvv10_gap_without_spin_orbit_coupling_eV": 5.16, "spin_orbit_coupling_included": true, "bare_ionisation_energy_eV": 7.17, "bare_electron_affinity_eV": 0.87}, "film": {"formula": "AlN", "space_group": "P6_3mc", "lattice_lengths_A": [3.102, 3.102, 4.972], "face": "(11-20)", "cells_in_the_ending": 1, "outer_planes_before_relaxing": "Al₂N₂, Al₂N₂ at 1.6 Å", "on_the_relaxed_bare_face": "each element's outermost atom lies at a depth of 0.0 Å for N and 0.2 Å for Al", "note": "The lattice lengths are the unstrained crystal's, and the bare levels the strained film's.", "hse06_gap_eV": 5.64, "r2scan_rvv10_gap_without_spin_orbit_coupling_eV": 4.88, "spin_orbit_coupling_included": false, "bare_ionisation_energy_eV": 6.94, "bare_electron_affinity_eV": 1.29}, "fit": "2 cells of AlN(11-20) on 3 of HfO₂(100), with [0001] along [001], in 55.1 Å² and 195 atoms; the film is strained by +3.6% and −0.5% in the plane and −0.5% along its normal", "values": {"valence_offset_eV": 1.35, "conduction_offset_eV": 0.69, "work_of_separation_J_per_m2": 1.93, "shortest_distance_across_A": 1.8, "interface_dipole_eV": 1.11, "alignment": "staggered (type II), with the lower conduction edge in HfO₂ and the higher valence edge in AlN"}, "standard_errors": {}, "definitions": {"valence_offset_eV": "The film's valence edge less the substrate's.", "conduction_offset_eV": "The film's conduction edge less the substrate's.", "work_of_separation_J_per_m2": "The energy to part the interface into two relaxed slabs, with the film still strained.", "shortest_distance_across_A": "The shortest distance between an atom of the substrate and one of the film.", "interface_dipole_eV": "How far joining raises the film's levels against the substrate's, from where a common vacuum level puts them."}, "search": ["the learned potential PET-MAD, with D3's dispersion, relaxed 32 placings, and has a work of separation of 1.92 J/m² for this one", "HfO₂ ends, before relaxing and in one cell of its face, in HfO₂, HfO₂ at 1.8 Å", "AlN ends, before relaxing and in one cell of its face, in Al₂N₂, Al₂N₂ at 1.6 Å"], "other_endings": [], "bonding": "shortest distance across 1.80 Å (Al–O, the film's atom first); contacts within 1.17 times their covalent radii and 0.7 Å of both atoms' shortest: Al–O 7.3 per nm² at 1.80–1.84 Å, N–Hf 5.4 per nm² at 2.26–2.34 Å", "structure": {"cell_A": [[0.0, 5.152, 0.0], [-10.693, 0.0, 0.0], [0.0, 0.0, 50.4]], "symbols": "Hf O O Hf O O Hf O O Hf O O Hf O O Hf O O Hf O O Hf O O Hf O O Hf O O Hf O O Hf O O Hf O O Hf O O Hf O O Hf O O Hf O O Hf O O Hf O O Hf O O Hf O O Hf O O Hf O O Hf O O Hf O O Hf O O Hf O O Hf O O Hf O O Hf O O Hf O O Hf O O Hf O O Al Al N N Al Al N N Al Al N N Al Al N N Al Al N N Al Al N N Al Al N N Al Al N N Al Al N N Al Al N N Al Al N N Al Al N N Al Al N N Al Al N N Al Al N N Al Al N N Al Al N N Al Al N N Al Al N N Al Al N N Al Al N N Al Al N N Al Al N N Al Al N N", "substrate_atoms": 99, "positions_from_the_learned_potential_A": [[-7.13, 2.05, 7.07], [-5.35, 0.91, 6.73], [-5.35, 3.34, 6.8], [-5.35, 4.68, 8.34], [-7.13, 0.69, 8.59], [-7.13, 3.31, 8.63], [-7.13, 2.52, 10.57], [-5.35, 1.57, 10.56], [-5.35, 4.14, 10.4], [-5.35, 0.0, 12.24], [-7.13, 1.04, 12.24], [-7.13, 3.61, 12.24], [-7.13, 2.58, 14.02], [-5.35, 1.54, 14.02], [-5.35, 4.11, 14.02], [-5.35, 0.0, 15.8], [-7.13, 1.04, 15.8], [-7.13, 3.61, 15.8], [-7.13, 2.58, 17.59], [-5.35, 1.54, 17.59], [-5.35, 4.11, 17.59], [-5.35, 0.0, 19.37], [-7.13, 1.04, 19.37], [-7.13, 3.61, 19.37], [-7.17, 2.53, 21.15], [-5.26, 1.51, 21.22], [-5.48, 4.08, 21.12], [-5.37, 0.11, 22.83], [-7.26, 0.89, 22.5], [-7.09, 3.68, 23.3], [-6.78, 2.88, 25.07], [-5.43, 1.53, 24.31], [-4.96, 3.85, 25.36], [-3.56, 2.05, 7.07], [-1.78, 0.91, 6.73], [-1.78, 3.34, 6.8], [-1.78, 4.68, 8.34], [-3.56, 0.69, 8.59], [-3.57, 3.31, 8.63], [-3.56, 2.52, 10.57], [-1.78, 1.57, 10.56], [-1.78, 4.14, 10.4], [-1.78, 0.0, 12.24], [-3.56, 1.04, 12.24], [-3.56, 3.61, 12.24], [-3.56, 2.58, 14.02], [-1.78, 1.54, 14.02], [-1.78, 4.11, 14.02], [-1.78, 0.0, 15.8], [-3.56, 1.04, 15.8], [-3.56, 3.61, 15.8], [-3.56, 2.58, 17.59], [-1.78, 1.54, 17.59], [-1.78, 4.11, 17.59], [-1.78, 0.0, 19.37], [-3.56, 1.04, 19.37], [-3.56, 3.61, 19.37], [-3.52, 2.59, 21.16], [-1.74, 1.53, 21.15], [-1.79, 4.1, 21.22], [-1.78, 4.96, 23.06], [-3.4, 1.04, 22.98], [-3.81, 3.66, 22.93], [-3.58, 2.36, 24.65], [-1.86, 1.15, 25.16], [-1.77, 3.48, 24.36], [-0.0, 2.05, 7.07], [-8.91, 0.91, 6.73], [-8.91, 3.34, 6.8], [-8.91, 4.68, 8.34], [-10.69, 0.69, 8.59], [-0.0, 3.31, 8.63], [-10.69, 2.52, 10.57], [-8.91, 1.57, 10.56], [-8.91, 4.14, 10.4], [-8.91, 0.0, 12.24], [0.0, 1.04, 12.24], [0.0, 3.61, 12.24], [0.0, 2.58, 14.02], [-8.91, 1.54, 14.02], [-8.91, 4.11, 14.02], [-8.91, 0.0, 15.8], [0.0, 1.04, 15.8], [0.0, 3.61, 15.8], [0.0, 2.58, 17.59], [-8.91, 1.54, 17.59], [-8.91, 4.11, 17.59], [-8.91, 0.0, 19.37], [0.0, 1.04, 19.37], [0.0, 3.61, 19.37], [-10.69, 2.56, 21.07], [-8.98, 1.61, 20.95], [-8.75, 4.16, 21.23], [-8.86, 4.92, 23.17], [-10.64, 0.86, 23.25], [-10.43, 3.41, 22.89], [-0.13, 2.32, 24.69], [-7.96, 1.24, 24.96], [-9.65, 3.95, 25.11], [-5.31, 0.83, 43.5], [-1.41, 3.4, 43.5], [-5.16, 4.21, 43.67], [-1.56, 1.63, 43.67], [-2.48, 0.94, 42.22], [-4.24, 3.52, 42.22], [-2.47, 4.16, 42.18], [-4.25, 1.59, 42.18], [-5.15, 0.93, 40.61], [-1.57, 3.51, 40.61], [-5.13, 4.15, 40.63], [-1.59, 1.57, 40.63], [-2.47, 0.93, 39.09], [-4.25, 3.51, 39.09], [-2.47, 4.15, 39.09], [-4.25, 1.58, 39.09], [-5.14, 0.93, 37.55], [-1.58, 3.51, 37.55], [-5.14, 4.15, 37.55], [-1.58, 1.57, 37.55], [-2.47, 0.93, 36.01], [-4.25, 3.51, 36.0], [-2.47, 4.15, 36.0], [-4.25, 1.57, 36.01], [-5.14, 0.93, 34.46], [-1.58, 3.51, 34.46], [-5.14, 4.15, 34.46], [-1.58, 1.57, 34.46], [-2.47, 0.93, 32.92], [-4.25, 3.51, 32.92], [-2.47, 4.15, 32.92], [-4.25, 1.57, 32.92], [-5.15, 0.93, 31.37], [-1.57, 3.5, 31.4], [-5.15, 4.16, 31.4], [-1.58, 1.57, 31.39], [-2.49, 0.93, 29.86], [-4.23, 3.52, 29.89], [-2.45, 4.15, 29.89], [-4.28, 1.59, 29.82], [-5.14, 0.97, 28.2], [-1.57, 3.49, 28.32], [-5.18, 4.2, 28.4], [-1.58, 1.57, 28.35], [-2.46, 0.8, 26.86], [-4.2, 3.57, 27.0], [-2.52, 4.16, 26.95], [-4.12, 1.69, 26.77], [-10.66, 0.83, 43.5], [-6.75, 3.4, 43.5], [-10.51, 4.21, 43.67], [-6.91, 1.63, 43.67], [-7.83, 0.94, 42.22], [-9.58, 3.52, 42.22], [-7.82, 4.16, 42.18], [-9.6, 1.59, 42.18], [-10.49, 0.93, 40.61], [-6.92, 3.51, 40.61], [-10.48, 4.15, 40.63], [-6.93, 1.57, 40.63], [-7.82, 0.93, 39.09], [-9.59, 3.51, 39.09], [-7.82, 4.15, 39.09], [-9.6, 1.58, 39.09], [-10.49, 0.93, 37.55], [-6.92, 3.51, 37.55], [-10.49, 4.15, 37.55], [-6.92, 1.57, 37.55], [-7.81, 0.93, 36.01], [-9.6, 3.51, 36.0], [-7.81, 4.15, 36.0], [-9.6, 1.57, 36.01], [-10.49, 0.93, 34.46], [-6.92, 3.51, 34.46], [-10.49, 4.15, 34.46], [-6.92, 1.57, 34.46], [-7.81, 0.93, 32.92], [-9.6, 3.51, 32.92], [-7.81, 4.15, 32.92], [-9.6, 1.57, 32.92], [-10.49, 0.93, 31.37], [-6.92, 3.51, 31.38], [-10.48, 4.15, 31.38], [-6.93, 1.57, 31.35], [-7.82, 0.93, 29.79], [-9.59, 3.51, 29.85], [-7.82, 4.15, 29.84], [-9.59, 1.58, 29.83], [-10.54, 0.96, 28.29], [-6.9, 3.49, 28.33], [-10.45, 4.18, 28.29], [-6.98, 1.55, 28.13], [-8.1, 0.77, 26.68], [-9.45, 3.49, 26.86], [-7.68, 4.06, 26.76], [-9.82, 1.66, 26.73]], "relaxed_positions_A": [[-7.13, 2.05, 7.07], [-5.35, 0.91, 6.73], [-5.35, 3.34, 6.8], [-5.35, 4.68, 8.34], [-7.13, 0.69, 8.59], [-7.13, 3.31, 8.63], [-7.13, 2.52, 10.57], [-5.35, 1.57, 10.56], [-5.35, 4.14, 10.4], [-5.35, 0.0, 12.24], [-7.13, 1.04, 12.24], [-7.13, 3.61, 12.24], [-7.13, 2.58, 14.02], [-5.35, 1.54, 14.02], [-5.35, 4.11, 14.02], [-5.35, 0.0, 15.8], [-7.13, 1.04, 15.8], [-7.13, 3.61, 15.8], [-7.13, 2.58, 17.59], [-5.35, 1.54, 17.59], [-5.35, 4.11, 17.59], [-5.35, 0.0, 19.37], [-7.13, 1.04, 19.37], [-7.13, 3.61, 19.37], [-7.2, 2.55, 21.15], [-5.3, 1.55, 21.2], [-5.44, 4.1, 21.12], [-5.45, 0.17, 22.81], [-7.32, 0.92, 22.5], [-7.06, 3.69, 23.31], [-6.79, 2.84, 25.06], [-5.43, 1.53, 24.33], [-5.02, 3.81, 25.41], [-3.56, 2.05, 7.07], [-1.78, 0.91, 6.73], [-1.78, 3.34, 6.8], [-1.78, 4.68, 8.34], [-3.56, 0.69, 8.59], [-3.57, 3.31, 8.63], [-3.56, 2.52, 10.57], [-1.78, 1.57, 10.56], [-1.78, 4.14, 10.4], [-1.78, 0.0, 12.24], [-3.56, 1.04, 12.24], [-3.56, 3.61, 12.24], [-3.56, 2.58, 14.02], [-1.78, 1.54, 14.02], [-1.78, 4.11, 14.02], [-1.78, 0.0, 15.8], [-3.56, 1.04, 15.8], [-3.56, 3.61, 15.8], [-3.56, 2.58, 17.59], [-1.78, 1.54, 17.59], [-1.78, 4.11, 17.59], [-1.78, 0.0, 19.37], [-3.56, 1.04, 19.37], [-3.56, 3.61, 19.37], [-3.54, 2.62, 21.2], [-1.76, 1.5, 21.18], [-1.75, 4.08, 21.25], [-1.91, 5.03, 23.05], [-3.48, 1.16, 22.93], [-3.83, 3.77, 22.98], [-3.56, 2.42, 24.66], [-1.91, 1.09, 25.11], [-1.68, 3.37, 24.13], [-0.0, 2.05, 7.07], [-8.91, 0.91, 6.73], [-8.91, 3.34, 6.8], [-8.91, 4.68, 8.34], [-10.69, 0.69, 8.59], [-0.0, 3.31, 8.63], [-10.69, 2.52, 10.57], [-8.91, 1.57, 10.56], [-8.91, 4.14, 10.4], [-8.91, 0.0, 12.24], [0.0, 1.04, 12.24], [0.0, 3.61, 12.24], [0.0, 2.58, 14.02], [-8.91, 1.54, 14.02], [-8.91, 4.11, 14.02], [-8.91, 0.0, 15.8], [0.0, 1.04, 15.8], [0.0, 3.61, 15.8], [0.0, 2.58, 17.59], [-8.91, 1.54, 17.59], [-8.91, 4.11, 17.59], [-8.91, 0.0, 19.37], [0.0, 1.04, 19.37], [0.0, 3.61, 19.37], [-10.68, 2.54, 21.07], [-8.96, 1.66, 20.81], [-8.79, 4.21, 21.22], [-8.88, 4.84, 23.22], [-10.69, 0.67, 23.23], [-10.04, 3.08, 22.93], [-0.08, 2.22, 24.67], [-8.01, 1.18, 24.94], [-9.76, 3.93, 25.15], [-5.36, 0.76, 43.5], [-1.46, 3.34, 43.5], [-5.21, 4.15, 43.66], [-1.61, 1.57, 43.66], [-2.53, 0.88, 42.21], [-4.29, 3.46, 42.21], [-2.52, 4.1, 42.18], [-4.3, 1.52, 42.18], [-5.2, 0.87, 40.61], [-1.62, 3.44, 40.61], [-5.18, 4.08, 40.63], [-1.63, 1.51, 40.63], [-2.52, 0.87, 39.08], [-4.3, 3.44, 39.08], [-2.52, 4.09, 39.08], [-4.3, 1.51, 39.09], [-5.19, 0.87, 37.55], [-1.62, 3.44, 37.55], [-5.19, 4.09, 37.55], [-1.63, 1.51, 37.55], [-2.52, 0.87, 36.0], [-4.3, 3.44, 36.0], [-2.52, 4.09, 36.0], [-4.3, 1.51, 36.0], [-5.19, 0.87, 34.46], [-1.62, 3.44, 34.46], [-5.19, 4.09, 34.46], [-1.63, 1.51, 34.46], [-2.52, 0.87, 32.92], [-4.3, 3.44, 32.92], [-2.52, 4.09, 32.92], [-4.3, 1.51, 32.92], [-5.2, 0.87, 31.36], [-1.62, 3.44, 31.38], [-5.2, 4.09, 31.4], [-1.63, 1.51, 31.38], [-2.54, 0.86, 29.84], [-4.28, 3.45, 29.89], [-2.5, 4.08, 29.85], [-4.33, 1.52, 29.82], [-5.18, 0.9, 28.19], [-1.61, 3.41, 28.27], [-5.22, 4.13, 28.41], [-1.64, 1.48, 28.31], [-2.51, 0.7, 26.81], [-4.24, 3.48, 27.03], [-2.54, 4.03, 26.83], [-4.15, 1.61, 26.77], [-10.71, 0.76, 43.5], [-6.8, 3.34, 43.5], [-10.56, 4.15, 43.66], [-6.96, 1.57, 43.66], [-7.88, 0.88, 42.21], [-9.63, 3.46, 42.21], [-7.87, 4.1, 42.18], [-9.64, 1.52, 42.18], [-10.54, 0.87, 40.61], [-6.97, 3.44, 40.61], [-10.53, 4.08, 40.63], [-6.98, 1.51, 40.63], [-7.87, 0.87, 39.08], [-9.64, 3.44, 39.08], [-7.86, 4.09, 39.08], [-9.64, 1.51, 39.09], [-10.54, 0.87, 37.55], [-6.97, 3.44, 37.55], [-10.54, 4.09, 37.55], [-6.97, 1.51, 37.55], [-7.86, 0.87, 36.0], [-9.64, 3.44, 36.0], [-7.86, 4.09, 36.0], [-9.65, 1.51, 36.0], [-10.54, 0.87, 34.46], [-6.97, 3.44, 34.46], [-10.54, 4.09, 34.46], [-6.97, 1.51, 34.46], [-7.86, 0.87, 32.92], [-9.64, 3.44, 32.92], [-7.86, 4.09, 32.92], [-9.65, 1.51, 32.92], [-10.53, 0.87, 31.37], [-6.97, 3.45, 31.38], [-10.53, 4.09, 31.38], [-6.98, 1.51, 31.34], [-7.86, 0.87, 29.78], [-9.65, 3.45, 29.84], [-7.86, 4.08, 29.84], [-9.64, 1.51, 29.82], [-10.59, 0.88, 28.28], [-6.95, 3.43, 28.32], [-10.51, 4.11, 28.29], [-7.02, 1.49, 28.12], [-8.14, 0.71, 26.67], [-9.5, 3.44, 26.87], [-7.73, 4.01, 26.76], [-9.85, 1.6, 26.72]], "largest_force_eV_per_A": 0.087}, "run_times": ["structure search with the learned potential PET-MAD and D3 (195 atoms): 536 s on 16 vCPUs (AMD EPYC).", "r²SCAN+rVV10 potentials and edges of a bulk crystal in our DFT code, 2 runs (4 to 6 atoms): 4 s each on 16 vCPUs (AMD EPYC).", "HSE06 band edges of a bulk crystal in our DFT code, 2 runs (4 to 6 atoms): 7 to 8 s each on 16 vCPUs (AMD EPYC, Intel Xeon).", "r²SCAN+rVV10 relaxation of a slab in our DFT code, 3 runs (96 to 195 atoms): 61 to 992 s each on 16 vCPUs (AMD EPYC).", "r²SCAN+rVV10 single point of a slab in our DFT code, 3 runs (96 to 195 atoms): 18 to 140 s each on 16 vCPUs (AMD EPYC)."]}